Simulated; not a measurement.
{"material": "P6₃/mmc Zr(10-11) on Pnma BaCl₂(101)", "family": "metals on semiconductors and insulators", "design": {"substrate": "BaCl2", "film": "Zr", "fit": 1}, "method": "One abrupt interface between two stoichiometric slabs in vacuum, at 0 K, with the film strained to the substrate. Indices are on the axes of each space group's standard setting. Each crystal was relaxed beforehand in r²SCAN+rVV10 in VASP. The learned potential PET-MAD ranked its faces and endings, and with D3 chose the arrangement, and but for magnetic metals and some other magnets set the film's thinning and inner displacements and each slab's far face, which DFT holds as they are. r²SCAN+rVV10 in our DFT code (PAW, 480 eV, dipole correction) relaxed up to 6 Å on each side of the interface, and the same atoms of each slab alone, for up to three pairs of endings. The values are those of the pair with the highest work of separation less the cost of its two cuts, which is the potential's less what the bare slabs gain in DFT. Band edges are those of the unstrained bulk crystals in HSE06, plus any spin–orbit shift from r²SCAN in VASP, lined up by the atoms' potentials in each slab's middle, and followed to the interface along any field there.", "check_against_measurements": {"summary": "The barriers were compared with published measurements on 249 pairs, whatever face was measured and with a pair's two barriers related by its measured gap, and were 0.45 eV off for electrons and 0.53 for holes (root mean square), with the largest misses on wide gaps. Their differences between two substrates under one metal beat predicting none, though for electrons only narrowly without the gaps of over 5 eV, but those between two metals on one substrate didn't: they were 0.44 eV off against 0.38, though 70% of those measured at 0.2 eV or more had the right sign. The works were compared with those of 62 pairs, mostly from liquid drops on ceramics or glass and then raised by 28% (the median by which the solid metals' calculated surface energies exceed their liquids' measured surface tensions), and were 0.76 J/m² too high on average, most of all on nitrides, SiC and diamond, and their differences were worse than predicting none (1.04 against 0.54 J/m²). The dipole is unchecked. Where two metals' barriers were calculated to differ by 0.65 eV or more, the measured difference was typically a third of that, so a ranking of metals is the calculation's, and may not hold in real contacts. The 25 electron barriers that were calculated at 0.6 eV or less, with 1.5 eV or more for holes, were 0.5 eV too low on average. About a fifth of the library was added after this comparison: most of its magnets, ordered alloys and semimetals, every crystal of over 24 atoms, and those with Pr, Nd or a noble gas. Eleven electron barriers with those metals, seven of them Cr's, were then 0.77 eV off, or 0.43 without Cr on BN, which was 2.2 eV too low. Three more were stopped unfinished.", "properties": {"electron barrier": {"bar": "missed, with an error in a change of substrate of 0.63 eV, against a bar of 0.40 and 1.31 for predicting no change", "least_change_taken_as_resolved": "0.65 eV"}, "hole barrier": {"bar": "missed, with an error in a change of substrate of 0.80 eV, against a bar of 0.40 and 1.71 for predicting no change", "least_change_taken_as_resolved": "0.8 eV"}}, "failed": {"a barrier's change between two metals on one substrate": "an error of 0.44 eV, against a bar of 0.40 and 0.38 for predicting no change", "work of separation": "an error in a change of 1.04 J/m², against a bar of 0.45 and 0.54 for predicting no change"}}, "known_limit": "Against measurements of liquid metals on crystals with a gap, this method's works of separation did worse than predicting no change. They are those of ideal, clean faces, and can be many times the measured ones, above all on diamond, SiC and nitrides.", "warnings": ["Nothing tests how far the two crystals would react in time, or whether this interface could be grown. Other faces, endings or oxygen contents can give very different values."], "caution": "Some of these results are doubtful; see the notes after them.", "substrate": {"formula": "BaCl2", "space_group": "Pnma", "lattice_lengths_A": [7.823, 4.708, 9.422], "face": "(101)", "cells_in_the_ending": 1, "outer_planes_before_relaxing": "Cl, Ba at 1.2 Å, Cl at 1.7 Å, Cl at 2.2 Å", "on_the_relaxed_bare_face": "each element's outermost atom lies at a depth of 0.0 Å for Cl and 1.3 Å for Ba", "hse06_gap_eV": 6.25, "r2scan_rvv10_gap_without_spin_orbit_coupling_eV": 5.46, "spin_orbit_coupling_included": true, "bare_ionisation_energy_eV": 8.39, "bare_electron_affinity_eV": 2.13}, "film": {"formula": "Zr", "space_group": "P6_3/mmc", "lattice_lengths_A": [3.236, 3.236, 5.14], "face": "(10-11)", "cells_in_the_ending": 1, "outer_planes_before_relaxing": "Zr, Zr at 0.4 Å, Zr at 2.5 Å, Zr at 2.9 Å", "note": "The lattice lengths are the unstrained crystal's, and the bare levels the strained film's.", "bare_work_function_eV": 3.97}, "fit": "6 cells of Zr(10-11) on 2 of BaCl₂(101), with [1-210] along [010], in 115.3 Å² and 132 atoms; the film is strained by +4.6% and −3.0% in the plane and −1.1% along its normal", "values": {"electron_barrier_eV": 0.81, "hole_barrier_eV": 5.44, "work_of_separation_J_per_m2": 0.75, "shortest_distance_across_A": 2.73, "interface_dipole_eV": 1.02}, "standard_errors": {}, "definitions": {"electron_barrier_eV": "The substrate's conduction edge less the Fermi level.", "hole_barrier_eV": "The Fermi level less the substrate's valence edge.", "work_of_separation_J_per_m2": "The energy to part the interface into two relaxed slabs, with the film still strained.", "shortest_distance_across_A": "The shortest distance between an atom of the substrate and one of the film.", "interface_dipole_eV": "How far joining raises the film's levels against the substrate's, from where a common vacuum level puts them."}, "search": ["the learned potential PET-MAD, with D3's dispersion, relaxed 32 placings of 2 pairs of endings, and has a work of separation of 0.87 J/m² for this one", "BaCl₂ ends, before relaxing and in one cell of its face, in Cl, Ba at 1.2 Å, Cl at 1.7 Å, Cl at 2.2 Å", "Zr ends, before relaxing and in one cell of its face, in Zr, Zr at 0.4 Å, Zr at 2.5 Å, Zr at 2.9 Å"], "other_endings": ["in the same DFT with BaCl₂ ending in Cl, BaCl at 2.0 Å, Cl at 2.9 Å, which ranks 0.04 J/m² behind: electron barrier 1.38 eV, hole barrier 4.87 eV, dipole −0.19 eV and work of separation 0.69 J/m², with a bare ionisation energy of 9.02 eV for BaCl₂ and Zr–Cl nearest across (its joined cell's furthest atom, of Cl, moved 1.82 Å; less sure, for a rearranged joined cell)"], "bonding": "shortest distance across 2.73 Å (Zr–Cl, the film's atom first); contacts within 1.17 times their covalent radii and 0.7 Å of both atoms' shortest: Zr–Cl 11.3 per nm² at 2.73–3.10 Å, Zr–Ba 1.7 per nm² at 3.38–3.57 Å", "structure": {"cell_A": [[9.415, 0.0, 0.0], [0.0, 12.247, 0.0], [0.0, 0.0, 43.2]], "symbols": "Cl Ba Cl Cl Cl Ba Ba Cl Cl Cl Ba Cl Cl Ba Cl Cl Cl Ba Ba Cl Cl Cl Ba Cl Cl Ba Cl Cl Cl Ba Ba Cl Cl Cl Ba Cl Cl Ba Cl Cl Cl Ba Ba Cl Cl Cl Ba Cl Cl Ba Cl Cl Cl Ba Ba Cl Cl Cl Ba Cl Cl Ba Cl Cl Cl Ba Ba Cl Cl Cl Ba Cl Zr Zr Zr Zr Zr Zr Zr Zr Zr Zr Zr Zr Zr Zr Zr Zr Zr Zr Zr Zr Zr Zr Zr Zr Zr Zr Zr Zr Zr Zr Zr Zr Zr Zr Zr Zr Zr Zr Zr Zr Zr Zr Zr Zr Zr Zr Zr Zr Zr Zr Zr Zr Zr Zr Zr Zr Zr Zr Zr Zr", "substrate_atoms": 72, "positions_from_the_learned_potential_A": [[3.54, 1.43, 6.7], [3.53, 4.12, 8.0], [1.17, 6.03, 7.94], [3.53, 9.11, 8.91], [1.18, 2.41, 9.31], [3.53, 12.16, 9.25], [1.18, 7.9, 10.59], [3.53, 5.28, 10.87], [1.18, 11.14, 11.12], [3.53, 1.61, 11.77], [1.17, 3.51, 12.3], [3.53, 8.72, 12.55], [1.18, 6.28, 13.45], [3.53, 11.5, 13.79], [1.18, 1.16, 14.28], [3.53, 3.9, 14.8], [1.18, 9.73, 15.15], [3.53, 7.1, 15.22], [1.18, 2.89, 16.79], [3.53, 0.26, 16.86], [1.18, 6.09, 17.22], [3.53, 8.84, 17.73], [1.18, 10.74, 18.22], [3.53, 3.72, 18.57], [1.26, 1.19, 19.66], [3.52, 6.53, 19.62], [1.17, 8.51, 20.26], [3.85, 11.29, 21.4], [1.15, 4.52, 20.98], [3.6, 2.2, 21.37], [1.34, 10.33, 22.79], [3.21, 7.35, 22.59], [1.2, 1.25, 23.54], [3.81, 3.81, 24.07], [1.12, 5.5, 23.81], [1.17, 8.55, 25.22], [8.25, 1.43, 6.7], [8.23, 4.12, 8.0], [5.88, 6.03, 7.94], [8.24, 9.11, 8.91], [5.88, 2.41, 9.31], [8.24, 12.16, 9.25], [5.88, 7.9, 10.59], [8.24, 5.28, 10.87], [5.88, 11.14, 11.12], [8.24, 1.61, 11.77], [5.88, 3.51, 12.3], [8.24, 8.72, 12.55], [5.88, 6.28, 13.45], [8.24, 11.5, 13.79], [5.88, 1.16, 14.28], [8.24, 3.9, 14.8], [5.88, 9.73, 15.15], [8.24, 7.1, 15.22], [5.88, 2.89, 16.79], [8.24, 0.26, 16.86], [5.88, 6.09, 17.22], [8.24, 8.84, 17.73], [5.88, 10.74, 18.22], [8.24, 3.72, 18.57], [5.92, 1.25, 19.62], [8.24, 6.55, 19.66], [5.88, 8.41, 20.54], [8.32, 11.29, 21.11], [5.91, 4.58, 20.98], [8.28, 2.2, 21.32], [6.3, 10.32, 23.17], [8.4, 7.65, 22.76], [5.91, 1.01, 24.02], [7.9, 3.83, 24.01], [5.84, 6.11, 23.57], [4.61, 8.68, 25.21], [2.76, 3.74, 36.5], [2.75, 0.42, 36.2], [1.2, 2.33, 34.27], [1.19, 11.3, 33.87], [2.76, 0.89, 31.8], [1.19, 3.73, 31.42], [1.18, 11.7, 29.27], [2.81, 2.24, 28.87], [1.19, 4.23, 27.23], [1.18, 0.81, 26.38], [4.33, 9.87, 36.5], [4.32, 6.54, 36.2], [2.77, 8.46, 34.27], [2.76, 5.18, 33.87], [4.33, 7.01, 31.8], [2.76, 9.85, 31.42], [2.81, 5.55, 29.41], [4.33, 8.44, 29.12], [2.74, 10.38, 26.88], [2.88, 7.04, 26.81], [9.03, 3.74, 36.5], [9.03, 0.42, 36.2], [7.47, 2.33, 34.27], [7.47, 11.3, 33.87], [9.04, 0.89, 31.8], [7.47, 3.73, 31.42], [7.47, 11.75, 29.36], [9.0, 2.26, 28.88], [7.57, 4.25, 26.72], [7.42, 0.72, 26.47], [1.19, 9.87, 36.5], [1.18, 6.54, 36.2], [9.04, 8.46, 34.27], [9.04, 5.18, 33.87], [1.19, 7.01, 31.8], [9.04, 9.85, 31.42], [8.97, 5.55, 29.42], [1.21, 8.38, 29.06], [8.98, 10.38, 26.91], [9.02, 7.01, 26.85], [5.9, 3.74, 36.5], [5.89, 0.42, 36.2], [4.34, 2.33, 34.27], [4.33, 11.3, 33.87], [5.9, 0.89, 31.8], [4.33, 3.73, 31.42], [4.31, 11.73, 29.33], [5.9, 2.26, 28.76], [4.25, 4.25, 26.75], [4.38, 0.74, 26.47], [7.47, 9.87, 36.5], [7.46, 6.54, 36.2], [5.9, 8.46, 34.27], [5.9, 5.18, 33.87], [7.47, 7.01, 31.8], [5.9, 9.85, 31.42], [5.9, 5.45, 29.4], [7.51, 8.49, 29.07], [5.91, 10.29, 27.06], [5.97, 6.96, 26.94]], "relaxed_positions_A": [[3.54, 1.43, 6.7], [3.53, 4.12, 8.0], [1.17, 6.03, 7.94], [3.53, 9.11, 8.91], [1.18, 2.41, 9.31], [3.53, 12.16, 9.25], [1.18, 7.9, 10.59], [3.53, 5.28, 10.87], [1.18, 11.14, 11.12], [3.53, 1.61, 11.77], [1.17, 3.51, 12.3], [3.53, 8.72, 12.55], [1.18, 6.28, 13.45], [3.53, 11.5, 13.79], [1.18, 1.16, 14.28], [3.53, 3.9, 14.8], [1.18, 9.73, 15.15], [3.53, 7.1, 15.22], [1.18, 2.89, 16.79], [3.53, 0.26, 16.86], [1.18, 6.09, 17.22], [3.53, 8.84, 17.73], [1.18, 10.74, 18.22], [3.53, 3.72, 18.57], [1.23, 1.23, 19.57], [3.5, 6.52, 19.71], [1.18, 8.52, 20.24], [3.72, 11.26, 21.19], [1.14, 4.53, 20.94], [3.59, 2.15, 21.42], [1.26, 10.43, 22.89], [3.18, 7.3, 22.61], [1.18, 1.39, 23.41], [3.88, 3.8, 24.01], [1.12, 5.37, 23.86], [1.2, 8.53, 25.18], [8.25, 1.43, 6.7], [8.23, 4.12, 8.0], [5.88, 6.03, 7.94], [8.24, 9.11, 8.91], [5.88, 2.41, 9.31], [8.24, 12.16, 9.25], [5.88, 7.9, 10.59], [8.24, 5.28, 10.87], [5.88, 11.14, 11.12], [8.24, 1.61, 11.77], [5.88, 3.51, 12.3], [8.24, 8.72, 12.55], [5.88, 6.28, 13.45], [8.24, 11.5, 13.79], [5.88, 1.16, 14.28], [8.24, 3.9, 14.8], [5.88, 9.73, 15.15], [8.24, 7.1, 15.22], [5.88, 2.89, 16.79], [8.24, 0.26, 16.86], [5.88, 6.09, 17.22], [8.24, 8.84, 17.73], [5.88, 10.74, 18.22], [8.24, 3.72, 18.57], [5.9, 1.26, 19.53], [8.25, 6.56, 19.76], [5.86, 8.43, 20.47], [8.27, 11.26, 21.02], [5.89, 4.61, 20.95], [8.24, 2.16, 21.37], [6.17, 10.35, 23.19], [8.42, 7.6, 22.7], [5.98, 1.06, 23.75], [7.86, 3.84, 23.97], [5.85, 6.14, 23.62], [4.59, 8.65, 25.22], [2.77, 3.68, 36.47], [2.76, 0.35, 36.17], [1.2, 2.26, 34.24], [1.2, 11.23, 33.84], [2.77, 0.82, 31.77], [1.2, 3.66, 31.39], [1.19, 11.65, 29.25], [2.83, 2.21, 28.85], [1.2, 4.12, 27.2], [1.19, 0.79, 26.32], [4.34, 9.8, 36.47], [4.33, 6.47, 36.17], [2.77, 8.39, 34.24], [2.77, 5.11, 33.84], [4.34, 6.94, 31.77], [2.77, 9.79, 31.39], [2.82, 5.48, 29.36], [4.37, 8.4, 29.09], [2.76, 10.36, 26.81], [2.91, 7.02, 26.78], [9.04, 3.68, 36.47], [9.04, 0.35, 36.17], [7.48, 2.26, 34.24], [7.47, 11.23, 33.84], [9.05, 0.82, 31.77], [7.48, 3.66, 31.39], [7.48, 11.7, 29.28], [8.99, 2.19, 28.84], [7.59, 4.22, 26.68], [7.42, 0.72, 26.32], [1.2, 9.8, 36.47], [1.19, 6.47, 36.17], [9.05, 8.39, 34.24], [9.04, 5.11, 33.84], [1.2, 6.94, 31.77], [9.04, 9.79, 31.39], [8.98, 5.45, 29.36], [1.24, 8.35, 29.05], [8.98, 10.37, 26.85], [9.07, 7.0, 26.82], [5.9, 3.68, 36.47], [5.9, 0.35, 36.17], [4.34, 2.26, 34.24], [4.34, 11.23, 33.84], [5.91, 0.82, 31.77], [4.34, 3.66, 31.39], [4.33, 11.67, 29.26], [5.91, 2.18, 28.73], [4.26, 4.22, 26.72], [4.37, 0.74, 26.38], [7.47, 9.8, 36.47], [7.47, 6.47, 36.17], [5.91, 8.39, 34.24], [5.91, 5.11, 33.84], [7.48, 6.94, 31.77], [5.91, 9.79, 31.39], [5.9, 5.37, 29.36], [7.53, 8.44, 29.04], [5.94, 10.26, 27.01], [6.01, 6.93, 26.9]], "largest_force_eV_per_A": 0.048}, "notes_on_the_results": {"warnings": ["The joined cell has rearranged, moving an atom of Cl in BaCl₂ by 1.3 Å, and another search could end elsewhere."]}, "run_times": ["structure search with the learned potential PET-MAD and D3 (132 atoms): 239 s on 16 vCPUs (AMD EPYC).", "r²SCAN+rVV10 potentials and edges of a bulk crystal in our DFT code (12 atoms): 4 s on 16 vCPUs (AMD EPYC).", "HSE06 band edges of a bulk crystal in our DFT code (12 atoms): 7 s on 16 vCPUs (AMD EPYC).", "r²SCAN+rVV10 relaxation of a slab in our DFT code, 5 runs (60 to 132 atoms): 31 to 444 s each on 16 vCPUs (AMD EPYC).", "r²SCAN+rVV10 single point of a slab in our DFT code, 2 runs (132 atoms): 214 to 308 s each on 60 vCPUs (Intel Xeon).", "r²SCAN+rVV10 single point of a slab in our DFT code, 3 runs (60 to 72 atoms): 84 to 154 s each on 16 vCPUs (AMD EPYC)."]}